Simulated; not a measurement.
{"reaction": "MoH2Cp2 + Al(C2H5)3 → MoH(C2H5)Cp2 + AlH(C2H5)2", "what": "Exchange of ligands in the gas: H on Mo changes places with C2H5 on the Al of Al(C2H5)3.", "abbreviations": {"Cp": "cyclopentadienyl, C5H5"}, "about": "One reaction of two uncharged molecules in the gas. The first is a precursor for atomic layer or chemical vapour deposition, a fragment of one or the product of its earlier exchanges, and the other a co-reactant, etchant, by-product or radical that it may meet. Such reactions run where doses overlap, and are only analogues of those on a surface. The reaction was listed by rule, so the same pair may react faster in another way, and its molecules may never have been made. Each is taken as a monomer, though some, such as BH3 and many of Al's, dimerise. Formulas show which atoms are joined, and no multiple bonds.", "method": {"program": "PySCF 2.15.1, in Gaussian basis sets with density fitting. Elements beyond Kr have scalar-relativistic core potentials, and lighter ones no relativity.", "search": "The learned potential OrbMol-v2 searched each molecule's shapes, conformers and spins. It sought the path from random guesses with the bonds half made, and by drawing the free molecules together, and followed each saddle down on both sides. Isomers of one complex are taken to interconvert freely.", "structures": "The lowest few forms of each molecule and the lowest path's saddles were relaxed in ωB97X-D3(BJ), in def2-TZVP with def2-SVP on C and H. So were that path's intermediates, and the reactants' complex and the deepest one where the potential binds them by over 34 kJ/mol, in one whole spin. That functional also gave the harmonic vibrations (by finite differences), the dipoles, the Mayer bond orders and the Hirshfeld charges, whose free atoms are spherical, spin-restricted Hartree–Fock ones.", "energies": "Single points on those structures in def2-TZVPD, with no counterpoise correction. ωB97M-V is the main method, and each molecule has the spin that is lowest in it. Open shells are unrestricted, and so is a singlet saddle, pair's complex or molecule with a partly filled d shell, where ωB97X-D3(BJ) finds that lower. Those states were tested for stability only in that functional, from which the others start. The d⁰ molecules of Cr, Ru and Os were tested too, unless a doubt says otherwise, but are taken as open shells only where all four functionals prefer that by 8 kJ/mol or more, since exact exchange favours it. Other singlet molecules are restricted and untested. r²SCAN has no exact exchange, and usually puts barriers too low. Spin–orbit coupling is left out, but for the levels of free O, OH and halogen atoms, which are from separate first-order PBE0 runs in our DFT code.", "thermal_terms": "Ideal gases at 1 bar, of rigid rotors with unscaled harmonic vibrations, each in one conformer. The entropy of modes under about 100 cm⁻¹ is damped by Grimme's formula. All the methods share these terms.", "rates": "Transition-state theory from the free reactants over each saddle, with Eckart's tunnelling. That is in series with their meeting, as hard spheres 5 Å across, and with the products' parting, by detailed balance with such a meeting (or for a single product, with its falling apart at kT/h). They're forward rates, in the limit of high pressure, with any complex in a steady state. An error of 10 kJ/mol changes one eightfold at 300 °C. The shared entropies' error can be tenfold too, and isn't in the spread."}, "known_errors": ["Against measurements on small molecules, ωB97M-V missed three of our five marks. Its reaction enthalpies are off by 7 kJ/mol on average (8%) in 27 cases with no transition metal, which passed, and by 20 (24%) in 14 with one, which missed. Its 16 rates of abstraction are off threefold on average, which passed. Its 12 other rates are off twentyfold, and their changes between like cases by 106%, which missed. The worst are its only two of transition metals: Ti(NMe2)4 with NH3 is ten million times too slow, for no known reason, and Fe(CO)4 with H2, which changes spin, 20,000 times too fast. Its 20 activation energies are off by 7 kJ/mol (42%), which missed. In that order CCSD(T), which lacks that Ti case, is off by 6%, 16%, elevenfold, eightfold and 21%. Four more cases have no calculated rate. Nearly all the rates are of silanes and germanes, and none is of Mo, W, Ru, Rh or Ir, nor of an exchange between centres, a silylation, an addition to an oxo or a transfer of O.", "In 47 random cases with a rate, most of them small, a separate search from other random starts gave one over ten times higher in 1 (2%), by 300,000 times, and over ten times lower in 2.", "DFT refines only the potential's lowest saddle for a stage, unless that fails. "], "molecules": {"MoH2Cp2": {"spin": "singlet", "reacting_bonds": ["Mo–H 1.67 Å, order 0.84"], "charges_e": ["Mo +0.35"], "dipole_D": 1.38, "symmetry_number": 2}, "Al(C2H5)3": {"spin": "singlet", "reacting_bonds": ["Al–C 1.96 Å, order 1.03"], "charges_e": ["Al +0.57"], "dipole_D": 0.0, "symmetry_number": 3}, "MoH(C2H5)Cp2": {"spin": "singlet", "reacting_bonds": ["Mo–C 2.24 Å, order 0.94"], "charges_e": ["Mo +0.42"], "dipole_D": 1.76, "symmetry_number": 1}, "AlH(C2H5)2": {"spin": "singlet", "reacting_bonds": ["Al–H 1.60 Å, order 0.95"], "charges_e": ["Al +0.54"], "dipole_D": 0.71, "symmetry_number": 1}}, "reaction_enthalpy_at_298_K_kJ_mol": {"ωB97M-V": 67.6, "PW6B95-D3(BJ)": 63.4, "PBE0-D3(BJ)": 70.9, "r²SCAN-D4": 68.1, "range": "7.5 kJ/mol, 11% of their mean size", "signs": "agree"}, "of_which_zero_point_kJ_mol": 1.7, "reaction_entropy_at_298_K_J_mol_K": -6.3, "ωB97M-V_reaction_free_energy_at_1_bar_kJ_mol": {"100 °C": 69.5, "200 °C": 69.3, "300 °C": 69.0, "400 °C": 68.6}, "paths": [{"whole_spin": "singlet", "tries": 272, "path": "The lowest found. A lower one may exist.", "stages": [{"saddle_between": "the reactants' complex and the products' complex, by descents in DFT", "imaginary_mode_cm-1": "493i", "enthalpy_over_the_free_reactants_at_298_K_kJ_mol": {"ωB97M-V": 138.5, "PW6B95-D3(BJ)": 117.4, "PBE0-D3(BJ)": 134.4, "r²SCAN-D4": 129.8, "range": "21.1 kJ/mol, 16% of their mean size", "signs": "agree"}, "of_which_zero_point_kJ_mol": 6.1, "entropy_at_298_K_J_mol_K": -206.8, "parting": ["Mo–H 2.54 Å, order 0.20", "Al–C 2.08 Å, order 0.77"], "forming": ["Mo–C 3.00 Å, order 0.26", "Al–H 1.62 Å, order 0.70"], "other_bonds_between_the_two": ["Mo–Al 3.21 Å, order 0.18"], "charge_on_the_first_reactants_atoms_e": 0.41, "structure_Å": "Mo 0.00 0.00 0.00; C -0.45 -1.58 1.50; H -1.00 -2.49 1.27; C -1.02 -0.35 1.96; H -2.07 -0.14 2.14; C 0.07 0.54 2.25; H -0.01 1.54 2.65; C 1.28 -0.14 1.93; H 2.27 0.31 1.95; C 0.98 -1.45 1.48; H 1.70 -2.20 1.16; C -0.10 -1.12 -1.99; H 0.63 -1.86 -2.28; C -0.06 0.26 -2.31; H 0.76 0.75 -2.84; C -1.19 0.91 -1.76; H -1.43 1.97 -1.85; C -1.96 -0.06 -1.05; H -2.92 0.11 -0.57; C -1.29 -1.33 -1.22; H -1.66 -2.29 -0.87; H -0.48 1.54 0.30; H 2.36 -0.73 -0.62; Al 2.98 0.72 -0.97; C 4.59 1.07 0.15; H 5.28 0.22 0.00; H 4.37 1.06 1.24; C 5.30 2.38 -0.21; H 6.24 2.55 0.35; H 4.66 3.26 -0.03; H 5.56 2.40 -1.29; C 3.35 0.76 -2.94; H 2.76 -0.01 -3.47; H 4.40 0.40 -3.04; C 3.22 2.10 -3.67; H 3.51 2.05 -4.74; H 2.18 2.49 -3.65; H 3.84 2.88 -3.21; C 1.76 2.36 -0.56; H 2.53 2.83 -1.21; H 0.84 2.62 -1.09; C 1.83 3.09 0.78; H 0.91 2.96 1.37; H 2.67 2.74 1.40; H 1.97 4.18 0.66"}], "lowest_complexes_found": [{"what": "the reactants' complex", "enthalpy_over_the_free_reactants_at_298_K_kJ_mol": {"ωB97M-V": -81.1, "PW6B95-D3(BJ)": -88.6, "PBE0-D3(BJ)": -82.1, "r²SCAN-D4": -75.6, "range": "13.0 kJ/mol, 16% of their mean size", "signs": "agree"}, "entropy_at_298_K_J_mol_K": -195.4, "parting": ["Mo–H 1.67 Å, order 0.68", "Al–C 1.99 Å, order 1.00"], "forming": ["Mo–C 4.06 Å, order 0.00", "Al–H 1.99 Å, order 0.17"], "other_bonds_between_the_two": ["Mo–Al 3.04 Å, order 0.34", "H–Al 2.19 Å, order 0.15"], "charge_on_the_first_reactants_atoms_e": 0.36}]}], "rates": {"°C": [100, 200, 300, 400], "log10_rate_constant_cm3_per_molecule_and_s": {"ωB97M-V": [-36.5, -32.2, -29.4, -27.4], "PW6B95-D3(BJ)": [-33.6, -29.9, -27.5, -25.7], "PBE0-D3(BJ)": [-35.9, -31.8, -29.0, -27.0], "r²SCAN-D4": [-35.3, -31.3, -28.6, -26.7], "range": [2.9, 2.3, 1.9, 1.7]}, "ωB97M-V_log10_chance_per_collision": [-26.9, -22.7, -19.9, -17.9], "ωB97M-V_limited_at_300_°C_by": "a saddle", "ωB97M-V_tunnelling_factor_at_the_highest_saddle": [1.2, 1.1, 1.1, 1.1]}, "run_times": ["search over shapes, conformers and spins, with the learned potential OrbMol-v2, 3 runs (16 to 23 atoms): 45 to 127 s each on 4 vCPUs (AMD EPYC, Intel Xeon).", "ωB97X-D3(BJ) relaxations and vibrations, and single points in four functionals, in PySCF, 3 runs (22 to 29 atoms): 856 to 7,831 s each on 8 vCPUs (AMD EPYC).", "search over shapes, conformers and spins, with the learned potential OrbMol-v2 (29 atoms): 158 s on 16 vCPUs (Intel Xeon).", "ωB97X-D3(BJ) relaxations and vibrations, and single points in four functionals, in PySCF (16 atoms): 481 s on 4 vCPUs (Intel Xeon).", "search for a reaction's path, with the learned potential OrbMol-v2 (45 atoms): 5,149 s on 16 vCPUs (AMD EPYC).", "ωB97X-D3(BJ) saddle search and vibrations, and single points in four functionals, in PySCF (45 atoms): 19,626 s on 32 vCPUs (AMD EPYC).", "ωB97X-D3(BJ) relaxation of a complex, its vibrations, and single points in four functionals, in PySCF (45 atoms): 9,517 s on 32 vCPUs (AMD EPYC).", "search for a reaction's path, with the learned potential OrbMol-v2 (45 atoms): 4,389 s on 32 vCPUs (AMD EPYC)."]}